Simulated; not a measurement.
{"series": "added HX (1.7 per nm², or 2/9 for each (1×1) cell of the unreconstructed face), on bare hexagonal La₂O₃(0001)", "what_changes": "the halogen X", "about": "These values are gathered from the members' own records, and the series may have further members that aren't given here. A pair of members is compared in the methods that have both. The methods disagree on it if two put it in opposite orders, each by more than any stated margin, and it's otherwise too close to tell if one is within that margin. Signs are counted likewise. A percentage is null where the mean size is within the margin. Agreement between methods doesn't show that they're right.", "quantities": [{"quantity": "the mean energy of HX(g) → HX(surface, split or whole), in eV", "methods_and_checks": ["r²SCAN+rVV10, on the lowest structures that a search on learned potentials and DFT's relaxations found. A mean or a change counts from the starting surface. RPBE, rev-vdW-DF2 and HSE06 are single points on the r²SCAN+rVV10 structures and lattice, and of those only rev-vdW-DF2 has dispersion. The cell keeps the untreated lattice, so a modified layer can be strained. Energies have no zero-point, thermal or spin–orbit terms, and none is a barrier. These values haven't been checked against measurements."], "members": [{"member": "F", "note": "Back bonds broken in the cell: 4. Added atoms that lie beneath a neighbour, other than H on N, O or a halogen: 1. Still whole: 0 of the 2 HF. New bonds among the surface's own atoms: 1 La–O. A structure with no broken back bond, and no added atom beneath a neighbour, is within 0.01 eV for each added atom, which is too near to rank.", "r²SCAN+rVV10": -1.9, "RPBE": -1.32, "rev-vdW-DF2": -1.66, "HSE06": -1.72}, {"member": "Cl", "note": "The added atoms lie on the surface, and break none of its back bonds. Still whole: 0 of the 2 HCl. New bonds among the surface's own atoms: 3 La–O.", "r²SCAN+rVV10": -2.1, "RPBE": -1.31, "rev-vdW-DF2": -1.82, "HSE06": -1.93}, {"member": "Br", "note": "The added atoms lie on the surface, and break none of its back bonds. Still whole: 0 of the 2 HBr. New bonds among the surface's own atoms: 3 La–O.", "r²SCAN+rVV10": -2.22, "RPBE": -1.38, "rev-vdW-DF2": -1.91, "HSE06": -2.04}], "agreement": {"margin": 0.03, "all methods": {"on_each_member's_sign": {"agree": 3, "disagree": 0}, "on_each_pair's_order": {"agree": 2, "disagree": 0, "too_close_to_tell": 1}}, "RPBE against r²SCAN+rVV10": {"on_each_member's_sign": {"agree": 3, "disagree": 0}, "on_each_pair's_order": {"agree": 2, "disagree": 0, "too_close_to_tell": 1}, "mean_difference": 0.737, "mean_absolute_difference_as_percent_of_the_mean_size": 35.5, "mean_absolute_difference_in_changes_between_members_as_percent_of_their_mean_size": 81.3}, "rev-vdW-DF2 against r²SCAN+rVV10": {"on_each_member's_sign": {"agree": 3, "disagree": 0}, "on_each_pair's_order": {"agree": 3, "disagree": 0}, "mean_difference": 0.277, "mean_absolute_difference_as_percent_of_the_mean_size": 13.3, "mean_absolute_difference_in_changes_between_members_as_percent_of_their_mean_size": 21.9}, "HSE06 against r²SCAN+rVV10": {"on_each_member's_sign": {"agree": 3, "disagree": 0}, "on_each_pair's_order": {"agree": 3, "disagree": 0}, "mean_difference": 0.177, "mean_absolute_difference_as_percent_of_the_mean_size": 8.5, "mean_absolute_difference_in_changes_between_members_as_percent_of_their_mean_size": 3.1}}}, {"quantity": "the rise of the vacuum level over the slab's inside, in eV", "methods_and_checks": [{"for": ["F"], "about": "r²SCAN+rVV10, on the lowest structures that a search on learned potentials and DFT's relaxations found. A mean or a change counts from the starting surface. RPBE, rev-vdW-DF2 and HSE06 are single points on the r²SCAN+rVV10 structures and lattice, and of those only rev-vdW-DF2 has dispersion. The cell keeps the untreated lattice, so a modified layer can be strained. Energies have no zero-point, thermal or spin–orbit terms, and none is a barrier. These values haven't been checked against measurements. A rebuilt layer's shift of levels depends on the structure that its search ended in, which all the methods share. In 76 such layers a second search moved it by a mean 22% (0.24 eV) in r²SCAN+rVV10, and by up to 2 eV, with a change of sign. It moved 78 plain overlayers' shifts by a mean 4%, and seven of those by 0.05 to 0.5 eV."}, {"for": ["Cl", "Br"], "about": "r²SCAN+rVV10, on the lowest structures that a search on learned potentials and DFT's relaxations found. A mean or a change counts from the starting surface. RPBE, rev-vdW-DF2 and HSE06 are single points on the r²SCAN+rVV10 structures and lattice, and of those only rev-vdW-DF2 has dispersion. The cell keeps the untreated lattice, so a modified layer can be strained. Energies have no zero-point, thermal or spin–orbit terms, and none is a barrier. These values haven't been checked against measurements."}], "members": [{"member": "F", "r²SCAN+rVV10": -0.08, "RPBE": -0.07, "rev-vdW-DF2": -0.09, "HSE06": -0.06}, {"member": "Cl", "r²SCAN+rVV10": 0.38, "RPBE": 0.41, "rev-vdW-DF2": 0.35, "HSE06": 0.37}, {"member": "Br", "r²SCAN+rVV10": 0.58, "RPBE": 0.6, "rev-vdW-DF2": 0.52, "HSE06": 0.57}], "agreement": {"margin": 0.03, "all methods": {"on_each_member's_sign": {"agree": 3, "disagree": 0}, "on_each_pair's_order": {"agree": 3, "disagree": 0}}, "RPBE against r²SCAN+rVV10": {"on_each_member's_sign": {"agree": 3, "disagree": 0}, "on_each_pair's_order": {"agree": 3, "disagree": 0}, "mean_difference": 0.02, "mean_absolute_difference_as_percent_of_the_mean_size": 5.8, "mean_absolute_difference_in_changes_between_members_as_percent_of_their_mean_size": 3.0}, "rev-vdW-DF2 against r²SCAN+rVV10": {"on_each_member's_sign": {"agree": 3, "disagree": 0}, "on_each_pair's_order": {"agree": 3, "disagree": 0}, "mean_difference": -0.0333, "mean_absolute_difference_as_percent_of_the_mean_size": 9.6, "mean_absolute_difference_in_changes_between_members_as_percent_of_their_mean_size": 7.6}, "HSE06 against r²SCAN+rVV10": {"on_each_member's_sign": {"agree": 3, "disagree": 0}, "on_each_pair's_order": {"agree": 3, "disagree": 0}, "mean_difference": 0.0, "mean_absolute_difference_as_percent_of_the_mean_size": 3.8, "mean_absolute_difference_in_changes_between_members_as_percent_of_their_mean_size": 4.5}}}, {"quantity": "the energy to take off H₂O(g), in eV", "methods_and_checks": ["r²SCAN+rVV10. Each value is one local removal from the lowest structure that a search found, with ligands from within 5 Å. What stays behind was only relaxed, so a value is an upper bound, and can jump by several eV between members with the atom that was within reach and how well its hole heals. All the methods share those structures, so their agreement doesn't make such a jump a trend in etching. None has been checked against a measurement. RPBE, rev-vdW-DF2 and HSE06 are single points on the r²SCAN+rVV10 structures and lattice, and of those only rev-vdW-DF2 has dispersion. The cell keeps the untreated lattice, so a modified layer can be strained. Energies have no zero-point, thermal or spin–orbit terms, and none is a barrier."], "members": [{"member": "F", "note": "Bonds cut: 2 La–O and 1 O–H. It had 1 of its 2 ligands, and took 1 from other atoms.", "r²SCAN+rVV10": 1.41, "RPBE": 0.85, "rev-vdW-DF2": 1.24, "HSE06": 1.21}, {"member": "Cl", "note": "Bonds cut: 4 La–O and 2 O–H. It had none of its 2 ligands, and took 2 from other atoms.", "r²SCAN+rVV10": 1.51, "RPBE": 0.86, "rev-vdW-DF2": 1.32, "HSE06": 1.32}, {"member": "Br", "note": "Bonds cut: 4 La–O and 2 O–H. It had none of its 2 ligands, and took 2 from other atoms.", "r²SCAN+rVV10": 1.58, "RPBE": 0.95, "rev-vdW-DF2": 1.39, "HSE06": 1.41}], "agreement": {"margin": 0.03, "all methods": {"on_each_member's_sign": {"agree": 3, "disagree": 0}, "on_each_pair's_order": {"agree": 2, "disagree": 0, "too_close_to_tell": 1}}, "RPBE against r²SCAN+rVV10": {"on_each_member's_sign": {"agree": 3, "disagree": 0}, "on_each_pair's_order": {"agree": 2, "disagree": 0, "too_close_to_tell": 1}, "mean_difference": -0.613, "mean_absolute_difference_as_percent_of_the_mean_size": 40.9, "mean_absolute_difference_in_changes_between_members_as_percent_of_their_mean_size": 52.9}, "rev-vdW-DF2 against r²SCAN+rVV10": {"on_each_member's_sign": {"agree": 3, "disagree": 0}, "on_each_pair's_order": {"agree": 3, "disagree": 0}, "mean_difference": -0.183, "mean_absolute_difference_as_percent_of_the_mean_size": 12.2, "mean_absolute_difference_in_changes_between_members_as_percent_of_their_mean_size": 11.8}, "HSE06 against r²SCAN+rVV10": {"on_each_member's_sign": {"agree": 3, "disagree": 0}, "on_each_pair's_order": {"agree": 3, "disagree": 0}, "mean_difference": -0.187, "mean_absolute_difference_as_percent_of_the_mean_size": 12.4, "mean_absolute_difference_in_changes_between_members_as_percent_of_their_mean_size": 17.6}}}]}